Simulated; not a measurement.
{"formula": "WMo6", "space_group": "I4/mmm", "property": "plasma frequency and Fermi velocity", "method": {"name": "r²SCAN", "program": "The DFT code and BoltzTraP2 26.3.1", "known_error": "In our tests on 28 metals, its plasma frequencies missed the measured ones by 13% in the median and were mostly too high, most of all in the magnets Fe and FeSn, at 1.7 and 2.6 times the measured."}, "notes": ["BoltzTraP2 interpolated the bands from 3139 irreducible k-points. The sums over the Fermi surface are at 300 K, without spin–orbit coupling. The plasma frequency is Drude's, unscreened. All electrons are taken to have one mean free path λ, which isn't calculated. Correlations that make electrons heavier are left out."], "structure": {"cell": {"a": 3.154, "c": 22.062}, "sites": [["W", "2a", 0, 0, 0], ["Mo", "4e", 0, 0, 0.143], ["Mo", "4e", 0, 0, 0.2856], ["Mo", "4e", 0, 0, 0.4284]], "relaxed_in": "r²SCAN", "starting_structure": "a guess, made by putting other elements into another crystal's structure, and relaxing or resizing it with learned potentials"}, "values": {"plasma_frequency_eV": 7.8, "rms_fermi_velocity_1e5_m_per_s": 8.39, "resistivity_times_mean_free_path_1e-16_ohm_m2": 7.27}, "ground_state": {"method": "r²SCAN", "program": "dft", "energy_above_hull_meV_per_atom": 3, "magnetic_order": "none"}, "notes_on_the_results": {"notes": ["On their own k-mesh, these sums have 0.52 states per eV and atom at the Fermi level.", "The resistivity times λ is 7.34 × 10⁻¹⁶ Ω m² in the ab plane and 7.14 along c, with a harmonic mean of 7.27."]}, "run_times": {"this_property": ["r²SCAN single point with band energies, 2 runs (7 atoms, 400 k-points): 10 s (bands at 198 k-points) and 11 s (bands at 72 k-points) on 4 vCPUs (AMD EPYC).", "r²SCAN single point with band energies, 9 runs (7 atoms, 400 k-points): from 9 s (bands at 456 k-points) to 16 s (bands at 1,046 k-points) on 16 vCPUs (AMD EPYC), summing to 1.8 min.", "BoltzTraP2, band interpolation and Boltzmann transport, 5 runs (7 atoms): from 14 s (8 bands, 72 irreducible k-points) to 71 s (9 bands, 3,139 irreducible k-points) on 4 vCPUs (AMD EPYC), summing to 2.2 min.", "Together these used 38 vCPU-minutes."]}}